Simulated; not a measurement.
{"material": "P4₁2₁2 Ti₅Si₄(001) on P4₂/mnm SnO₂(110)", "family": "metals on semiconductors and insulators", "design": {"substrate": "SnO2", "film": "Ti5Si4", "fit": 1}, "method": "One abrupt interface between two stoichiometric slabs in vacuum, at 0 K, with the film strained to the substrate. Indices are on the axes of each space group's standard setting. Each crystal was relaxed beforehand in r²SCAN+rVV10 in VASP. The learned potential PET-MAD ranked its faces and endings, and with D3 chose the arrangement, and but for magnetic metals and some other magnets set the film's thinning and inner displacements and each slab's far face, which DFT holds as they are. r²SCAN+rVV10 in our DFT code (PAW, 480 eV, dipole correction) relaxed up to 6 Å on each side of the interface, and the same atoms of each slab alone, for up to three pairs of endings. The values are those of the pair with the highest work of separation less the cost of its two cuts, which is the potential's less what the bare slabs gain in DFT. Band edges are those of the unstrained bulk crystals in HSE06, plus any spin–orbit shift from r²SCAN in VASP, lined up by the atoms' potentials in each slab's middle, and followed to the interface along any field there.", "check_against_measurements": {"summary": "The barriers were compared with published measurements on 249 pairs, whatever face was measured and with a pair's two barriers related by its measured gap, and were 0.45 eV off for electrons and 0.53 for holes (root mean square), with the largest misses on wide gaps. Their differences between two substrates under one metal beat predicting none, though for electrons only narrowly without the gaps of over 5 eV, but those between two metals on one substrate didn't: they were 0.44 eV off against 0.38, though 70% of those measured at 0.2 eV or more had the right sign. The works were compared with those of 62 pairs, mostly from liquid drops on ceramics or glass and then raised by 28% (the median by which the solid metals' calculated surface energies exceed their liquids' measured surface tensions), and were 0.76 J/m² too high on average, most of all on nitrides, SiC and diamond, and their differences were worse than predicting none (1.04 against 0.54 J/m²). The dipole is unchecked. Where two metals' barriers were calculated to differ by 0.65 eV or more, the measured difference was typically a third of that, so a ranking of metals is the calculation's, and may not hold in real contacts. The 25 electron barriers that were calculated at 0.6 eV or less, with 1.5 eV or more for holes, were 0.5 eV too low on average. About a fifth of the library was added after this comparison: most of its magnets, ordered alloys and semimetals, every crystal of over 24 atoms, and those with Pr, Nd or a noble gas. Eleven electron barriers with those metals, seven of them Cr's, were then 0.77 eV off, or 0.43 without Cr on BN, which was 2.2 eV too low. Three more were stopped unfinished.", "properties": {"electron barrier": {"bar": "missed, with an error in a change of substrate of 0.63 eV, against a bar of 0.40 and 1.31 for predicting no change", "least_change_taken_as_resolved": "0.65 eV"}, "hole barrier": {"bar": "missed, with an error in a change of substrate of 0.80 eV, against a bar of 0.40 and 1.71 for predicting no change", "least_change_taken_as_resolved": "0.8 eV"}}, "failed": {"a barrier's change between two metals on one substrate": "an error of 0.44 eV, against a bar of 0.40 and 0.38 for predicting no change", "work of separation": "an error in a change of 1.04 J/m², against a bar of 0.45 and 0.54 for predicting no change"}}, "known_limit": "Against measurements of liquid metals on crystals with a gap, this method's works of separation did worse than predicting no change. They are those of ideal, clean faces, and can be many times the measured ones, above all on diamond, SiC and nitrides.", "warnings": ["Only those faces of Ti₅Si₄ that have small cells were tried, so it may have one of lower energy.", "Nothing tests how far the two crystals would react in time, or whether this interface could be grown. Other faces, endings or oxygen contents can give very different values."], "caution": "Some of these results are doubtful; see the notes after them.", "substrate": {"formula": "SnO2", "space_group": "P4_2/mnm", "lattice_lengths_A": [4.752, 4.752, 3.205], "face": "(110)", "cells_in_the_ending": 1, "outer_planes_before_relaxing": "O, Sn₂O₂ at 1.3 Å, O at 2.6 Å", "on_the_relaxed_bare_face": "each element's outermost atom lies at a depth of 0.0 Å for O and 1.2 Å for Sn", "hse06_gap_eV": 2.85, "r2scan_rvv10_gap_without_spin_orbit_coupling_eV": 1.75, "spin_orbit_coupling_included": true, "bare_ionisation_energy_eV": 9.12, "bare_electron_affinity_eV": 6.27}, "film": {"formula": "Ti5Si4", "space_group": "P4_12_12", "lattice_lengths_A": [6.679, 6.679, 12.144], "face": "(001)", "cells_in_the_ending": 1, "outer_planes_before_relaxing": "Ti, Ti at 0.4 Å, Si₂ at 0.9 Å, Ti₂ at 1.5 Å", "on_the_relaxed_bare_face": "each element's outermost atom lies at a depth of 0.0 Å for Ti and 0.4 Å for Si", "note": "The lattice lengths are the unstrained crystal's, and the bare levels the strained film's.", "bare_work_function_eV": 3.55}, "fit": "1 cell of Ti₅Si₄(001) on 2 of SnO₂(110), with [010] along [001], in 43.1 Å² and 108 atoms; the film is strained by +0.6% and −4.0% in the plane and +0.9% along its normal", "values": {"electron_barrier_eV": -0.21, "hole_barrier_eV": 3.06, "work_of_separation_J_per_m2": 2.66, "shortest_distance_across_A": 1.85, "interface_dipole_eV": -2.51}, "standard_errors": {"electron_barrier_eV": 0.21, "hole_barrier_eV": 0.21, "interface_dipole_eV": 0.21}, "definitions": {"electron_barrier_eV": "The substrate's conduction edge less the Fermi level.", "hole_barrier_eV": "The Fermi level less the substrate's valence edge.", "work_of_separation_J_per_m2": "The energy to part the interface into two relaxed slabs, with the film still strained.", "shortest_distance_across_A": "The shortest distance between an atom of the substrate and one of the film.", "interface_dipole_eV": "How far joining raises the film's levels against the substrate's, from where a common vacuum level puts them.", "standard_errors": "Rough allowances for tied endings, a field in a slab, charge in r²SCAN's bands or a semimetal's gap on the k-mesh. They aren't statistical, and leave out the method's own error."}, "search": ["the learned potential PET-MAD, with D3's dispersion, relaxed 30 placings of 3 pairs of endings, and has a work of separation of 2.78 J/m² for this one", "SnO₂ ends, before relaxing and in one cell of its face, in O, Sn₂O₂ at 1.3 Å, O at 2.6 Å", "Ti₅Si₄ ends, before relaxing and in one cell of its face, in Ti, Ti at 0.4 Å, Si₂ at 0.9 Å, Ti₂ at 1.5 Å", "Ti₅Si₄ is chiral, and the search may have laid it in either hand"], "other_endings": ["in the same DFT with Ti₅Si₄ ending in Si, Ti at 0.4 Å, Ti at 0.8 Å, Ti at 1.2 Å (the cut goes through a plane of Si₂, and leaves it partly filled, with Si), which ranks 0.26 J/m² behind: electron barrier −0.45 eV, hole barrier 3.30 eV, dipole −1.80 eV and work of separation 2.53 J/m², with a bare work function of 4.02 eV for Ti₅Si₄ and Ti–O nearest across (its joined cell's furthest atom, of Si, moved 0.59 Å; less sure, for charge in r²SCAN's own bands and a negative barrier)", "in the same DFT with Ti₅Si₄ ending in Ti, Si₂ at 0.5 Å, Ti₂ at 1.1 Å, Si₂ at 1.8 Å, which ranks 0.43 J/m² behind: electron barrier −0.54 eV, hole barrier 3.40 eV, dipole −1.33 eV and work of separation 2.24 J/m², with a bare work function of 4.40 eV for Ti₅Si₄ and Si–O nearest across (its joined cell's furthest atom, of Si, moved 0.63 Å; less sure, for charge in r²SCAN's own bands and a negative barrier)"], "bonding": "shortest distance across 1.85 Å (Ti–O, the film's atom first); contacts within 1.17 times their covalent radii and 0.7 Å of both atoms' shortest: Ti–O 11.6 per nm² at 1.85–2.21 Å, Ti–Sn 2.3 per nm² at 3.06 Å", "structure": {"cell_A": [[6.41, 0.0, 0.0], [0.0, 6.72, 0.0], [0.0, 0.0, 46.08]], "symbols": "O Sn Sn O O O O Sn Sn O O O O Sn Sn O O O O Sn Sn O O O O Sn Sn O O O O Sn Sn O O O O Sn Sn O O O O Sn Sn O O O O Sn Sn O O O O Sn Sn O O O O Sn Sn O O O O Sn Sn O O O Ti Si Si Ti Ti Si Si Ti Ti Ti Si Si Ti Ti Si Si Ti Ti Ti Si Si Ti Ti Si Si Ti Ti Ti Si Si Ti Ti Si Si Ti Ti", "substrate_atoms": 72, "positions_from_the_learned_potential_A": [[6.41, 0.0, 7.1], [6.41, 3.36, 8.53], [1.6, 6.72, 8.26], [1.6, 2.11, 8.27], [1.6, 4.6, 8.27], [0.0, 6.72, 9.71], [6.41, 3.36, 10.52], [6.41, 6.72, 11.75], [1.6, 3.36, 11.84], [1.6, 5.4, 11.8], [1.6, 1.31, 11.8], [0.0, 3.36, 13.1], [0.0, 0.0, 13.85], [0.0, 3.36, 15.15], [1.6, 0.0, 15.15], [1.6, 2.05, 15.15], [1.6, 4.67, 15.15], [0.0, 0.0, 16.46], [0.0, 3.36, 17.21], [0.0, 0.0, 18.51], [1.6, 3.36, 18.51], [1.6, 5.41, 18.51], [1.6, 1.31, 18.51], [0.0, 3.36, 19.82], [0.0, 0.0, 20.57], [6.4, 3.38, 21.81], [1.57, 6.71, 21.91], [1.59, 2.06, 21.98], [1.62, 4.65, 21.89], [6.4, 6.62, 23.3], [6.35, 3.63, 23.85], [0.01, 0.09, 25.67], [1.6, 3.41, 24.94], [1.82, 5.34, 25.55], [1.55, 1.41, 24.98], [0.1, 3.27, 26.36], [3.2, 0.0, 7.1], [3.2, 3.36, 8.53], [4.81, 6.72, 8.26], [4.81, 2.11, 8.27], [4.81, 4.6, 8.27], [3.21, 6.72, 9.71], [3.2, 3.36, 10.52], [3.2, 6.72, 11.75], [4.81, 3.36, 11.84], [4.81, 5.4, 11.8], [4.81, 1.31, 11.8], [3.2, 3.36, 13.1], [3.2, 0.0, 13.85], [3.2, 3.36, 15.15], [4.81, 0.0, 15.15], [4.81, 2.05, 15.15], [4.81, 4.67, 15.15], [3.2, 0.0, 16.46], [3.2, 3.36, 17.21], [3.2, 0.0, 18.51], [4.81, 3.36, 18.51], [4.81, 5.41, 18.51], [4.81, 1.31, 18.51], [3.2, 3.36, 19.82], [3.2, 0.0, 20.57], [3.21, 3.35, 21.8], [4.83, 6.71, 21.9], [4.82, 2.05, 21.93], [4.79, 4.66, 21.81], [3.22, 6.66, 23.21], [3.27, 3.44, 23.86], [3.2, 0.28, 25.18], [4.81, 3.45, 25.16], [4.53, 5.42, 25.69], [4.86, 1.42, 25.15], [3.23, 3.3, 26.62], [4.83, 0.66, 38.89], [0.24, 5.55, 38.98], [3.08, 2.51, 38.61], [4.86, 4.09, 38.11], [1.62, 0.65, 38.06], [6.18, 2.08, 37.38], [3.52, 5.99, 37.31], [1.65, 4.06, 37.05], [5.96, 6.25, 36.53], [3.87, 1.68, 36.08], [5.8, 3.75, 35.76], [1.96, 6.44, 35.62], [0.63, 1.67, 35.02], [3.87, 5.04, 34.96], [2.53, 3.1, 34.42], [5.13, 0.36, 34.25], [0.65, 5.09, 33.88], [4.94, 2.87, 33.49], [2.84, 0.72, 33.09], [0.95, 2.68, 32.7], [4.77, 5.43, 32.55], [2.89, 4.02, 32.0], [6.11, 0.72, 31.95], [1.56, 6.02, 31.31], [4.11, 2.04, 31.21], [6.1, 3.97, 30.9], [1.77, 1.82, 30.34], [3.86, 6.34, 30.08], [2.02, 4.4, 29.63], [5.71, 1.56, 29.59], [0.68, 6.38, 28.82], [3.82, 2.94, 28.69], [5.23, 4.91, 28.58], [2.7, 0.8, 28.0], [0.52, 3.1, 28.12], [3.01, 5.17, 27.27]], "relaxed_positions_A": [[6.41, 0.0, 7.1], [6.41, 3.36, 8.53], [1.6, 6.72, 8.26], [1.6, 2.11, 8.27], [1.6, 4.6, 8.27], [0.0, 6.72, 9.71], [6.41, 3.36, 10.52], [6.41, 6.72, 11.75], [1.6, 3.36, 11.84], [1.6, 5.4, 11.8], [1.6, 1.31, 11.8], [0.0, 3.36, 13.1], [0.0, 0.0, 13.85], [0.0, 3.36, 15.15], [1.6, 0.0, 15.15], [1.6, 2.05, 15.15], [1.6, 4.67, 15.15], [0.0, 0.0, 16.46], [0.0, 3.36, 17.21], [0.0, 0.0, 18.51], [1.6, 3.36, 18.51], [1.6, 5.41, 18.51], [1.6, 1.31, 18.51], [0.0, 3.36, 19.82], [0.0, 0.0, 20.57], [6.39, 3.37, 21.84], [1.56, 6.71, 21.92], [1.59, 2.06, 21.95], [1.62, 4.65, 21.89], [6.39, 6.64, 23.23], [6.34, 3.57, 23.88], [0.01, 0.11, 26.01], [1.58, 3.38, 25.02], [1.77, 5.34, 25.58], [1.53, 1.37, 25.08], [0.05, 3.22, 26.42], [3.2, 0.0, 7.1], [3.2, 3.36, 8.53], [4.81, 6.72, 8.26], [4.81, 2.11, 8.27], [4.81, 4.6, 8.27], [3.21, 6.72, 9.71], [3.2, 3.36, 10.52], [3.2, 6.72, 11.75], [4.81, 3.36, 11.84], [4.81, 5.4, 11.8], [4.81, 1.31, 11.8], [3.2, 3.36, 13.1], [3.2, 0.0, 13.85], [3.2, 3.36, 15.15], [4.81, 0.0, 15.15], [4.81, 2.05, 15.15], [4.81, 4.67, 15.15], [3.2, 0.0, 16.46], [3.2, 3.36, 17.21], [3.2, 0.0, 18.51], [4.81, 3.36, 18.51], [4.81, 5.41, 18.51], [4.81, 1.31, 18.51], [3.2, 3.36, 19.82], [3.2, 0.0, 20.57], [3.21, 3.35, 21.83], [4.84, 6.71, 21.91], [4.8, 2.05, 21.91], [4.78, 4.65, 21.83], [3.21, 6.67, 23.2], [3.24, 3.4, 23.91], [3.18, 0.21, 25.18], [4.8, 3.4, 25.2], [4.57, 5.38, 25.7], [4.84, 1.37, 25.24], [3.14, 3.3, 26.71], [4.91, 0.68, 39.01], [0.31, 5.56, 39.1], [3.16, 2.53, 38.73], [4.93, 4.11, 38.23], [1.7, 0.67, 38.17], [6.25, 2.1, 37.5], [3.6, 6.0, 37.43], [1.72, 4.08, 37.17], [6.03, 6.27, 36.65], [3.95, 1.7, 36.2], [5.87, 3.77, 35.88], [2.03, 6.46, 35.74], [0.7, 1.69, 35.14], [3.95, 5.05, 35.08], [2.6, 3.12, 34.54], [5.21, 0.38, 34.36], [0.72, 5.11, 34.0], [5.01, 2.89, 33.61], [2.92, 0.74, 33.2], [1.03, 2.69, 32.82], [4.84, 5.45, 32.66], [2.96, 4.05, 32.11], [6.17, 0.74, 32.05], [1.62, 6.04, 31.42], [4.17, 2.07, 31.32], [6.17, 3.98, 31.02], [1.81, 1.85, 30.45], [3.93, 6.37, 30.18], [2.08, 4.44, 29.73], [5.76, 1.62, 29.69], [0.67, 6.39, 28.97], [3.83, 2.92, 28.76], [5.27, 4.87, 28.7], [2.67, 0.78, 28.13], [0.63, 3.13, 28.17], [3.08, 5.19, 27.33]], "largest_force_eV_per_A": 0.066}, "notes_on_the_results": {"warnings": ["The Fermi level has reached r²SCAN's own conduction band, whose carriers hold it back, so the barriers are less sure. The edges are read just behind the relaxed atoms.", "A negative barrier's size isn't reliable, since the edges were corrected after the charge had settled, and the k-mesh misses the band's extremum. It means that there is little or no barrier, and that the other is about the gap."]}, "run_times": ["structure search with the learned potential PET-MAD and D3 (108 atoms): 262 s on 16 vCPUs (AMD EPYC).", "r²SCAN+rVV10 potentials and edges of a bulk crystal in our DFT code (6 atoms): 6 s on 16 vCPUs (Intel Xeon).", "HSE06 band edges of a bulk crystal in our DFT code (6 atoms): 5 s on 16 vCPUs (AMD EPYC).", "r²SCAN+rVV10 relaxation of a slab in our DFT code, 7 runs (36 to 108 atoms): 100 to 772 s each on 16 vCPUs (Intel Xeon).", "r²SCAN+rVV10 single point of a slab in our DFT code, 7 runs (36 to 108 atoms): 33 to 372 s each on 16 vCPUs (AMD EPYC, Intel Xeon)."]}